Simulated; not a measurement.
{"formula": "AgCoSe4", "space_group": "P2/m", "property": "orbital make-up of the electronic states", "method": {"name": "r²SCAN, with Löwdin's projections of the states", "program": "our DFT code", "known_error": "In our tests on 61 crystals, our DFT code and VASP agreed within 0.05 eV on a centre and 1 point on a share nine times in ten, but another choice of orbitals often changes a share by 10 to 60% of itself, and typically moves a centre by 0.1 eV, or by 0.3 for an early metal's d and 0.7 for a metal's p."}, "notes": ["Our DFT code projects the states on free atoms' orbitals, made orthogonal by Löwdin's method, and our own script averages over energy, so counts and shares are approximate.", "A shell's centre is the mean energy of the middle 80% of its filled states, over all its element's atoms, and its marks are the means around their 10% and 90% points. Its count includes its share of the bonds, so a formally empty shell has one too.", "Energies are from the Fermi level, and states are counted down to −12 eV, or −17 for Se 4p. A shell may have gaps between its marks, so its centre is a mean and needn't be a level. Weight in a distant band can pull a mark far out, and the centre too.", "Densities of states are of both spins, and are converged to about 5%, except beside narrow peaks and in dips. Those at the Fermi level are averaged over about 0.1 eV, so beside a steep edge they take in its tail.", "The rest of the states lies in shells that aren't named, such as most elements' outer s, or in no orbital, as between the atoms. Most metals' empty p shells aren't projected on, so their neighbours' counts and shares take in part of that weight.", "These states are calculated without spin–orbit coupling, which would split Se 4p.", "The remaining notes are on the crystal's structure and ground state.", "r²SCAN puts Cu's and Ag's filled d levels too high, so such a compound's gap is typically 0.6 to 1.1 eV too narrow, and can close."], "structure": {"cell": {"a": 4.816, "b": 3.645, "c": 7.087, "beta": 93.54}, "sites": [["Co", "1a", 0, 0, 0], ["Ag", "1f", 0, 0.5, 0.5], ["Se", "2m", 0.2187, 0, 0.3086], ["Se", "2n", 0.2844, 0.5, 0.8996]], "relaxed_in": "r²SCAN", "starting_structure": "a guess, made by putting other elements into a known structure and scaling its cell"}, "values": {"filled_shells": {"Co 3d": {"electrons_per_atom": 7.7, "centre_eV": -2.0, "lower_mark_eV": -3.9, "upper_mark_eV": -0.9}, "Ag 4d": {"electrons_per_atom": 9.5, "centre_eV": -5.01, "lower_mark_eV": -6.1, "upper_mark_eV": -3.4}, "Se 4p": {"electrons_per_atom": 4.3, "centre_eV": -3.45, "lower_mark_eV": -6.2, "upper_mark_eV": -1.0}}, "states_at_the_fermi_level_per_eV_per_atom": 0.2, "mean_states_per_eV_per_atom_in_ranges_from_the_fermi_level": {"−1.5 to 0 eV": 0.74, "−0.3 to 0 eV": 0.13, "0 to 0.3 eV": 0.36, "0 to 1.5 eV": 0.49}, "shares_at_the_fermi_level_percent": {"Se 4p": 66, "Co 3d": 21, "Ag 4d": 9, "the rest": 4}, "states_at_the_fermi_level_per_eV_per_atom_of_its_element": {"Co 3d": 0.25, "Ag 4d": 0.11, "Se 4p": 0.2}}, "ground_state": {"method": "r²SCAN", "program": "our DFT code", "energy_above_hull_meV_per_atom": 49, "magnetic_order": "none"}, "notes_on_the_results": {"notes": ["Within 1.5 eV of the Fermi level the density of states, per eV and atom and averaged over about 0.1 eV, is highest (1.60) at −1.45 eV. It stays above half of that from −2.03 to −0.98 eV, which reaches beyond those 1.5 eV. Within 1.5 eV of the Fermi level it is lowest (0.12) at −0.15 eV."]}, "run_times": {"this_property": ["Our DFT code, r²SCAN single point with density of states (6 atoms, 400 k-points, 2,520-point k-mesh for the density of states): 26 s on 16 vCPUs (AMD EPYC)."]}}